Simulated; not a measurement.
{"material": "amorphous Si₃₆La₃₂Sc₂₂Ta₁₀ oxide", "family": "silicate, aluminate and oxynitride glasses", "design": {"Al": 0, "Mg": 0, "Sr": 0, "La": 32, "Y": 0, "Sc": 22, "Ta": 10, "Ti": 0, "nitrogen": 0}, "nominal_atomic_percent": {"Si": 12.95, "La": 11.51, "Sc": 7.91, "Ta": 3.6, "O": 64.03}, "method": "One small cell of this glass, which a learned potential quenched from the melt. r²SCAN in the DFT code relaxed the atoms without spin, in a cell whose volume the potential had set, and HSE06 was run on the result. A gap lies between a cell's highest filled and lowest empty levels at Γ, so tail and defect states count. The formation energy is from the elements' crystals and O₂ and N₂ molecules, with no correction. The quench is many orders of magnitude faster than any real melt's, and the glass has no hydrogen or pores, so a deposited film may be denser or lighter. This composition may crystallise or unmix when it is really melted.", "check_against_measurements": "None of these values has been checked against measurements.", "atoms_in_the_cell": {"La": 9, "O": 50, "Sc": 6, "Si": 10, "Ta": 3}, "shows_crystalline_order": false, "formation_energy_ev_per_atom": -3.369, "r2scan_gap_ev": 4.43, "hse06_gap_ev": 5.575, "relaxation": {"converged": true, "steps": 7, "energy_change_ev": -0.159, "largest_force_left_ev_per_angstrom": 0.039}, "structure_from_the_learned_potential": {"cubic_cell_side_angstrom": 10.298, "positions_angstrom": {"La": [[7.453, 1.264, 5.761], [0.654, 9.779, 5.12], [7.761, 3.823, 2.893], [1.688, 4.808, 0.151], [7.935, 7.715, 4.218], [7.894, 8.619, 8.036], [4.998, 5.283, 6.376], [0.697, 5.832, 3.507], [8.815, 2.976, 9.179]], "O": [[6.118, 2.707, 9.63], [5.374, 2.035, 6.909], [1.876, 9.815, 1.334], [5.64, 0.071, 1.989], [8.607, 6.019, 2.159], [9.82, 1.689, 5.734], [5.267, 5.003, 8.599], [4.29, 4.314, 0.667], [3.991, 3.832, 4.806], [3.437, 8.954, 3.904], [2.406, 8.525, 9.412], [6.308, 7.554, 2.431], [6.966, 4.814, 0.466], [10.23, 0.568, 2.583], [5.444, 7.714, 4.836], [10.061, 8.212, 3.388], [10.025, 8.773, 9.67], [1.496, 2.383, 0.224], [5.113, 0.745, 4.512], [7.273, 6.541, 6.659], [2.238, 5.626, 7.328], [0.975, 0.256, 8.187], [3.619, 7.715, 6.746], [6.244, 9.695, 9.385], [9.1, 5.808, 5.009], [8.287, 9.722, 1.535], [7.849, 1.29, 3.485], [3.786, 5.972, 3.143], [6.939, 4.378, 5.176], [4.079, 8.151, 1.163], [7.686, 7.336, 10.206], [5.837, 9.739, 6.815], [3.556, 1.72, 2.602], [1.611, 7.136, 5.152], [0.798, 3.671, 8.406], [2.826, 2.989, 7.188], [7.74, 1.08, 8.115], [1.928, 4.049, 2.258], [2.969, 0.079, 6.154], [1.531, 7.238, 1.262], [1.677, 1.802, 4.388], [8.593, 2.153, 1.15], [3.951, 0.978, 9.135], [8.539, 4.177, 7.242], [9.937, 3.409, 3.599], [0.947, 4.041, 5.658], [9.499, 5.167, 10.191], [0.95, 8.077, 7.377], [8.652, 9.315, 5.829], [5.729, 2.757, 2.769]], "Sc": [[6.47, 8.934, 0.908], [1.628, 1.689, 2.097], [10.27, 8.942, 1.54], [3.656, 2.026, 5.53], [2.167, 1.712, 8.792], [3.9, 3.905, 2.733]], "Si": [[1.004, 9.042, 8.727], [2.094, 7.14, 6.66], [8.223, 5.954, 0.554], [8.667, 0.899, 2.166], [8.06, 5.189, 6.11], [2.537, 8.453, 0.741], [5.093, 1.24, 2.905], [0.385, 2.702, 4.836], [5.576, 4.248, 9.975], [1.635, 4.098, 7.114]], "Ta": [[4.391, 9.235, 5.702], [4.507, 7.633, 3.048], [5.717, 1.103, 8.554]]}}, "structure_relaxed_by_dft": {"cubic_cell_side_angstrom": 10.298, "positions_angstrom": {"La": [[7.455, 1.331, 5.779], [0.611, 9.818, 5.126], [7.767, 3.807, 2.826], [1.719, 4.803, 0.128], [7.913, 7.724, 4.253], [7.901, 8.648, 8.081], [5.01, 5.371, 6.326], [0.722, 5.861, 3.513], [8.787, 2.98, 9.148]], "O": [[6.11, 2.708, 9.624], [5.365, 2.041, 6.922], [1.854, 9.782, 1.351], [5.618, 0.046, 2.003], [8.636, 6.038, 2.13], [9.838, 1.706, 5.712], [5.292, 4.998, 8.555], [4.31, 4.338, 0.652], [4.032, 3.805, 4.807], [3.457, 8.943, 3.935], [2.406, 8.496, 9.441], [6.294, 7.541, 2.452], [6.997, 4.802, 0.431], [10.234, 0.569, 2.549], [5.443, 7.688, 4.872], [10.096, 8.231, 3.444], [10.02, 8.756, 9.683], [1.464, 2.366, 0.205], [5.092, 0.739, 4.515], [7.362, 6.571, 6.691], [2.217, 5.609, 7.379], [0.972, 0.219, 8.196], [3.604, 7.712, 6.775], [6.229, 9.693, 9.407], [9.162, 5.83, 5.015], [8.275, 9.695, 1.568], [7.867, 1.294, 3.493], [3.764, 5.952, 3.204], [6.917, 4.549, 5.069], [4.065, 8.129, 1.202], [7.655, 7.342, 10.208], [5.822, 9.748, 6.83], [3.558, 1.724, 2.551], [1.646, 7.082, 5.18], [0.78, 3.63, 8.387], [2.822, 2.984, 7.195], [7.725, 1.092, 8.116], [1.952, 4.031, 2.227], [2.976, 0.074, 6.183], [1.519, 7.219, 1.287], [1.701, 1.828, 4.384], [8.57, 2.13, 1.13], [3.924, 1.001, 9.128], [8.443, 4.073, 7.132], [9.957, 3.425, 3.575], [0.957, 4.056, 5.649], [9.516, 5.212, 10.139], [0.936, 8.043, 7.406], [8.662, 9.363, 5.834], [5.725, 2.738, 2.771]], "Sc": [[6.448, 8.918, 0.917], [1.64, 1.697, 2.064], [10.25, 8.92, 1.569], [3.683, 2.039, 5.549], [2.135, 1.699, 8.765], [3.922, 3.896, 2.731]], "Si": [[1.008, 9.011, 8.755], [2.085, 7.117, 6.692], [8.243, 5.97, 0.532], [8.661, 0.888, 2.16], [8.078, 5.212, 6.07], [2.535, 8.429, 0.771], [5.079, 1.228, 2.903], [0.402, 2.72, 4.814], [5.585, 4.264, 9.946], [1.633, 4.082, 7.109]], "Ta": [[4.38, 9.241, 5.724], [4.51, 7.604, 3.081], [5.693, 1.123, 8.568]]}}, "run_times": ["a learned potential's quench at 7 K/ps in LAMMPS, 4 melts to a run, 4 runs (400 to 401 atoms): 3,427 to 4,144 s each on 4 vCPUs (AMD EPYC).", "a learned potential's quench of 6 small cells in LAMMPS (78 atoms): 211 s on 4 vCPUs (AMD EPYC).", "r²SCAN relaxation, 6 runs (78 to 80 atoms): 45 to 288 s each on 16 vCPUs (AMD EPYC, Intel Xeon).", "r²SCAN single point, 6 runs (78 to 80 atoms): 8 to 17 s each on 16 vCPUs (Intel Xeon).", "HSE06 single point, 6 runs (78 to 80 atoms): 16 to 48 s each on 16 vCPUs (AMD EPYC, Intel Xeon)."]}